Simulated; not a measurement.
{"property": "how strain changes a point defect's energies", "host": "wurtzite GaN", "formula": "GaN", "defect": "an interstitial F paired with an interstitial F", "symbol": "F_i–F_i", "method": "Plane-wave PAW DFT, in a supercell of 300 sites with one k-point at Γ, Gaussian smearing of 0.01 eV and no symmetry, at 0 K and without vibrations, dispersion or spin–orbit coupling. Each charge starts from its own lowest site, structure and spin, which a search of many sites, rebonded shapes and random moves had found in r²SCAN and HSE06, without strain and with an older build. HSE06 relaxed the atoms to 0.005 eV/Å without strain, and to 0.01 at each strain of the series. DD-r²SCAN and r²SCAN each moved the atoms again, without strain. Each method has its own lattice and elastic constants, and its cutoff's middle is 510 eV in HSE06, 570 eV in DD-r²SCAN and 570 eV in r²SCAN. DD-r²SCAN is a dielectric-dependent global hybrid on r²SCAN, whose 18.4% of exact exchange is the inverse of r²SCAN's optical permittivity. G₀W₀ gives only the slope of the host's gap, on r²SCAN's orbitals and lattice and among 6×6×2 k-points, and warned that its gap or screening isn't converged. Each relaxed cell was searched for lower electronic states, with an open shell's net spin held. A strained one starts from the unstrained structure and magnetic order, so another form may come lower under strain. Dipoles come from the stress less the perfect supercell's, averaged over the defect's own symmetry. Charged formation energies have Kumagai and Oba's correction, with r²SCAN's static permittivity and its slope in the strain. Their dipoles take the band edge's own slope, in place of the program's estimated offset.", "known_error": "Against measurements, and as a share of their mean size, HSE06 missed the volumes of 12 dopants in Si, Ge, GaAs and diamond by 20% on average, the pressure shifts of 16 levels in Si, Ge, GaAs and InP by 19%, and the traceless dipoles of 6 defects in Si and diamond by 26%, with every clear sign right. Most of those levels' shifts are largely the band's own. No other host was checked, and so no oxide or nitride.", "definitions": "Strain and stress are positive in tension. The conventional cell's a lies along x and its b in the plane of x and y, and tensors are listed as xx, yy, zz, yz, xz and xy. The elastic dipole is minus the formation energy's slope in the strain, with the atoms' chemical potentials fixed. The relaxation volume is that energy's slope in the pressure, where 1 Å³ is 6.24 meV/GPa. It's the crystal's change of volume at a fixed number of sites. An atom's listed neighbours are only its nearest, and may leave out bonds that are over about a tenth longer. A charged defect's values depend on where its electrons go, and have the Fermi level tied to the valence band's top unless they name the conduction band. Where a strain splits either edge, dipoles and slopes take its mean, while the series takes the highest valence state and the lowest conduction one. Under biaxial strain the crystal is a film on the named plane with a free face, and under uniaxial stress a bar along the named direction with free sides, both by linear elasticity. Slopes are for the printed orientation under each equivalent plane or direction. The series takes at each sign the one that lowers the energy most, as if the defect could turn. Each charge is oriented and turned by itself, so the difference of two charges' printed slopes needn't be a level's. The values hold only for the printed form and its copies under the host's symmetry. Any form on an unlike site or along an unlike bond (basal instead of along c, or the reverse) wasn't strained, though it can lie close in energy and have slopes of the other sign.", "notes": ["By the search it can also take the charge +1 and +2, at which it wasn't strained."], "host_crystal": {"space_group": "P6_3mc", "a_b_c_Å": {"HSE06": [3.185, 3.185, 5.178], "DD-r²SCAN": [3.171, 3.171, 5.157], "r²SCAN": [3.184, 3.184, 5.184]}, "volume_per_atom_Å3": {"HSE06": 11.37, "DD-r²SCAN": 11.23, "r²SCAN": 11.38}, "bulk_modulus_GPa": {"HSE06": 199, "DD-r²SCAN": 209, "r²SCAN": 196}, "elastic_constants_in_HSE06_GPa": {"C11": 368, "C12": 134, "C13": 96, "C33": 402, "C44": 101, "C66": 117}, "band_gap_eV": {"HSE06": 3.22, "DD-r²SCAN": 3.81, "r²SCAN": 2.37}, "gap_under_pressure_meV_per_GPa": {"HSE06": 38.6, "DD-r²SCAN": 37.6, "r²SCAN": 35.7, "G₀W₀": 46.2}, "dipole_to_add_per_unit_charge_for_the_conduction_band_in_HSE06_eV": [5.9, 5.9, 11.2, 0.0, 0.0, 0.0]}, "states": [{"charge": -1, "net_spin_μB": 1, "structure_in_HSE06": {"point_group_within_0.04_Å": "m", "in_words": "One F lies between the sites, with 1 Ga at 1.92 Å, 2 Ga at 2.21 to 2.27 Å and 1 N at 2.28 Å. One F lies between the sites, with 1 Ga at 1.92 Å, 2 Ga at 2.21 to 2.27 Å and 1 N at 2.29 Å. The host's other largest moves are N by 0.75 Å and Ga by 0.44 Å. The largest moments, in μB, are 0.70 on N.", "nearest_atoms_Å": ["F -0.61 1.05 0.00", "F 0.61 -1.05 0.00", "Ga 0.53 0.30 -1.35", "Ga 2.15 -2.36 -0.90", "Ga -0.97 3.04 -0.90", "Ga -0.99 -2.38 -0.91", "Ga -2.56 0.33 -0.91", "N 0.64 0.37 1.79"]}, "Bader_charges_and_volumes_in_HSE06": "F -0.84 e and 9.0 Å³; F -0.84 e and 9.0 Å³; the perfect host's Ga +1.69 e and 9.1 Å³; the perfect host's N -1.69 e and 13.7 Å³", "elastic_dipole_eV": {"HSE06": [14.5, 13.7, 31.8, -1.1, -1.9, 0.7], "DD-r²SCAN": [14.8, 13.9, 32.7, -1.2, -2.0, 0.8], "r²SCAN": [14.2, 13.3, 31.4, -1.1, -2.0, 0.7]}, "relaxation_volume_Å3": {"HSE06": 16.1, "DD-r²SCAN": 15.7, "r²SCAN": 16.0}, "relaxation_volume_with_the_Fermi_level_at_the_conduction_band_Å3": {"HSE06": 10.0, "DD-r²SCAN": 9.7, "r²SCAN": 10.3}, "slopes_of_the_formation_energy": {"meV_per_%_of_biaxial_strain": {"(0 0 1)": {"HSE06": -130, "DD-r²SCAN": -128, "r²SCAN": -127}}, "meV_per_%_of_strain_under_uniaxial_stress": {"[1 0 0], [1 1 0]": {"HSE06": -50, "DD-r²SCAN": -50, "r²SCAN": -49}, "[0 1 0]": {"HSE06": -33, "DD-r²SCAN": -30, "r²SCAN": -31}}}}, {"charge": -2, "net_spin_μB": 0, "structure_in_HSE06": {"point_group_within_0.1_Å": "m", "in_words": "One F lies between the sites, with 1 Ga at 1.90 Å and 2 Ga at 2.18 to 2.23 Å. A second has the same distances. One N lies between the sites, with 4 Ga at 1.87 to 2.04 Å. A site of N, which in the perfect crystal has 4 neighbours at a mean 1.95 Å, is empty, with 3 Ga at 1.98 to 2.02 Å and 1 Ga at 2.37 Å from its middle. The host's other largest moves are Ga by 0.43 Å.", "nearest_atoms_Å": ["F -0.93 0.89 -0.77", "F 0.31 -1.25 -0.77", "N 0.33 0.19 1.24", "Ga 1.91 -0.80 1.04", "Ga 0.26 2.05 1.04", "Ga 0.23 0.14 -2.07", "Ga -1.31 -0.76 1.01", "Ga 0.30 0.17 3.27", "Ga 1.85 -2.52 -1.63", "Ga -1.26 2.86 -1.63", "Ga -1.28 -2.55 -1.65", "Ga -2.85 0.17 -1.65"]}, "Bader_charges_and_volumes_in_HSE06": "F -0.85 e and 9.0 Å³; F -0.85 e and 9.0 Å³; N -1.66 e and 12.2 Å³", "elastic_dipole_eV": {"HSE06": [16.9, 15.9, 32.6, -0.8, -1.4, 0.8], "DD-r²SCAN": [17.1, 16.1, 33.4, -0.9, -1.5, 0.9], "r²SCAN": [16.1, 15.2, 32.2, -0.9, -1.5, 0.8]}, "relaxation_volume_Å3": {"HSE06": 17.6, "DD-r²SCAN": 17.1, "r²SCAN": 17.3}, "relaxation_volume_with_the_Fermi_level_at_the_conduction_band_Å3": {"HSE06": 5.2, "DD-r²SCAN": 5.0, "r²SCAN": 5.9}, "slopes_of_the_formation_energy": {"meV_per_%_of_biaxial_strain": {"(0 0 1)": {"HSE06": -171, "DD-r²SCAN": -170, "r²SCAN": -162}}, "meV_per_%_of_strain_under_uniaxial_stress": {"[1 0 0], [1 1 0]": {"HSE06": -64, "DD-r²SCAN": -64, "r²SCAN": -61}, "[0 1 0]": {"HSE06": -46, "DD-r²SCAN": -43, "r²SCAN": -42}}}}], "levels": [{"transition": "(-1/-2)", "above_the_valence_band_eV": {"HSE06": 2.11, "DD-r²SCAN": 2.44, "r²SCAN": 1.61}, "growth_of_its_distance_from_the_valence_band_meV_per_GPa": {"HSE06": 9, "DD-r²SCAN": 8, "r²SCAN": 8}, "growth_of_its_distance_from_the_conduction_band_meV_per_GPa": {"HSE06": 30, "DD-r²SCAN": 30, "r²SCAN": 28}}], "agreement_of_the_methods": "Each of the defect's volumes and slopes has 3 methods. Of the 12 that aren't close to zero, they agree on every sign, and their range is a median 6% of the largest size. They agree on the order of the charges' volumes.", "series_in_HSE06": {"hydrostatic_pressure": {"volume_change_%": [-1.5, 0.0, 1.5], "pressure_GPa": [3.09, 0.0, -2.88], "band_gap_eV": [3.341, 3.225, 3.11], "charge_-1": {"change_in_formation_energy_meV": [306, 0, -295], "mean_distance_from_F_to_its_1_nearest_Ga_Å": [1.911, 1.915, 1.918]}, "charge_-2": {"change_in_formation_energy_meV": [332, 0, -322], "mean_distance_from_F_to_its_1_nearest_Ga_Å": [1.899, 1.903, 1.906]}, "(-1/-2)_above_the_valence_band_eV": [2.139, 2.112, 2.085]}, "biaxial_strain_on_(0 0 1)": {"strain_%": [-2.0, -1.0, 0.0, 1.0, 2.0], "stress_GPa": [-9.77, -4.71, 0.0, 4.37, 8.4], "volume_change_per_unit_strain": 1.52, "band_gap_eV": [3.321, 3.282, 3.225, 3.094, 2.944], "rise_of_the_valence_top_beyond_its_mean_slope_meV": [15, 4, 0, 62, 137], "charge_-1": {"change_in_formation_energy_meV": [251, 128, 0, -191, -394], "mean_distance_from_F_to_its_1_nearest_Ga_Å": [1.906, 1.91, 1.915, 1.92, 1.924]}, "charge_-2": {"change_in_formation_energy_meV": [316, 164, 0, -294, -614], "mean_distance_from_F_to_its_1_nearest_Ga_Å": [1.895, 1.899, 1.903, 1.907, 1.911]}, "(-1/-2)_above_the_valence_band_eV": [2.178, 2.149, 2.112, 2.01, 1.893]}, "uniaxial_stress_along_[1 0 0]_unless_another_is_named": {"strain_%": [-1.0, 0.0, 1.0], "stress_GPa": [-3.15, 0.0, 3.02], "volume_change_per_unit_strain": 0.52, "band_gap_eV": [3.206, 3.225, 3.166], "rise_of_the_valence_top_beyond_its_mean_slope_meV": [39, 0, 36], "charge_-1": {"direction": ["[0 1 0]", null, "[1 0 0]"], "change_in_formation_energy_meV": [-5, 0, -86], "mean_distance_from_F_to_its_1_nearest_Ga_Å": [1.911, 1.915, 1.915]}, "charge_-2": {"direction": ["[0 1 0]", null, "[1 0 0]"], "change_in_formation_energy_meV": [-32, 0, -137], "mean_distance_from_F_to_its_1_nearest_Ga_Å": [1.9, 1.903, 1.903]}, "(-1/-2)_above_the_valence_band_eV": [2.085, 2.112, 2.062]}}, "run_times": ["HSE06 relaxation and search for lower states of the perfect supercell, in the DFT code (300 atoms): 44 s on one H100.", "HSE06 relaxation and search for lower states, in the DFT code, 2 runs (302 atoms): 43 to 46 s each on one H200.", "HSE06 relaxations and searches for lower states under strain of the perfect supercell, in the DFT code, 4 runs (300 atoms): 83 to 145 s each on one H200.", "HSE06 relaxations and searches for lower states under strain, in the DFT code, 2 runs (302 atoms): 293 to 313 s each on one H200.", "DD-r²SCAN relaxation and search for lower states of the perfect supercell, in the DFT code (300 atoms): 58 s on one H200.", "DD-r²SCAN relaxation and search for lower states, in the DFT code, 2 runs (302 atoms): 62 to 65 s each on one H200.", "r²SCAN relaxation and search for lower states of the perfect supercell, in the DFT code (300 atoms): 103 s on 32 vCPUs (AMD EPYC).", "r²SCAN relaxation and search for lower states, in the DFT code, 2 runs (302 atoms): 148 to 203 s each on 32 vCPUs (AMD EPYC, Intel Xeon)."]}